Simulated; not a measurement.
{"series": "Reactions of Co(CO)2(NO) in the gas: oxidative addition", "what_changes": "the other molecule", "about": "These values are gathered from the members' own records, and the series may have further members that aren't given here. A pair of members is compared in the methods that have both. The methods disagree on it if two put it in opposite orders, each by more than any stated margin, and it's otherwise too close to tell if one is within that margin. Signs are counted likewise. A percentage is null where the mean size is within the margin. Agreement between methods doesn't show that they're right.", "quantities": [{"quantity": "the reaction's enthalpy at 298 K, in kJ/mol", "methods_and_checks": ["Single points in def2-TZVPD in PySCF, on ωB97X-D3(BJ) structures (or in a few cases ωB97X-V's) that the learned potential OrbMol-v2 proposed, with harmonic thermal terms. Each is one reaction of free molecules in the gas, which was listed by rule, and the pair may react faster in another way. Against measurements on small molecules, ωB97M-V missed three of our five marks. Its reaction enthalpies are off by 7 kJ/mol on average (8%) in 27 cases with no transition metal, which passed, and by 20 (24%) in 14 with one, which missed. Its 16 rates of abstraction are off threefold on average, which passed. Its 12 other rates are off twentyfold, and their changes between like cases by 106%, which missed. The worst are its only two of transition metals: Ti(NMe2)4 with NH3 is ten million times too slow, for no known reason, and Fe(CO)4 with H2, which changes spin, 20,000 times too fast. Its 20 activation energies are off by 7 kJ/mol (42%), which missed. In that order CCSD(T), which lacks that Ti case, is off by 6%, 16%, elevenfold, eightfold and 21%. Four more cases have no calculated rate. Nearly all the rates are of silanes and germanes, and none is of Mo, W, Ru, Rh or Ir, nor of an exchange between centres, a silylation, an addition to an oxo or a transfer of O."], "members": [{"note": "Its own record has doubts.", "ωB97M-V": -46.3, "PW6B95-D3(BJ)": -44.4, "PBE0-D3(BJ)": -46.2, "r²SCAN-D4": -80.0}, {"note": "Its own record has doubts.", "ωB97M-V": 74.8, "PW6B95-D3(BJ)": 89.0, "PBE0-D3(BJ)": 93.9, "r²SCAN-D4": 71.7}, {"note": "Its own record has doubts.", "ωB97M-V": 97.8, "PW6B95-D3(BJ)": 103.7, "PBE0-D3(BJ)": 91.6, "r²SCAN-D4": 48.1}, {"note": "Its own record has doubts.", "ωB97M-V": -266.5, "PW6B95-D3(BJ)": -243.6, "PBE0-D3(BJ)": -227.0, "r²SCAN-D4": -203.3}, {"note": "Its own record has doubts.", "ωB97M-V": 22.6, "PW6B95-D3(BJ)": 30.3, "PBE0-D3(BJ)": 15.3, "r²SCAN-D4": -24.1}, {"note": "Its own record has doubts.", "ωB97M-V": 82.7, "PW6B95-D3(BJ)": 96.6, "PBE0-D3(BJ)": 101.3, "r²SCAN-D4": 81.4}, {"note": "Its own record has doubts.", "ωB97M-V": -44.6, "PW6B95-D3(BJ)": -36.5, "PBE0-D3(BJ)": -38.0, "r²SCAN-D4": -65.3}, {"note": "Its own record has doubts.", "ωB97M-V": -22.0, "PW6B95-D3(BJ)": -11.4, "PBE0-D3(BJ)": -11.1, "r²SCAN-D4": -38.5}, {"note": "Its own record has doubts.", "ωB97M-V": -60.5, "PW6B95-D3(BJ)": -56.8, "PBE0-D3(BJ)": -61.0, "r²SCAN-D4": -89.3}, {"note": "Its own record has doubts.", "ωB97M-V": -28.4, "PW6B95-D3(BJ)": -17.1, "PBE0-D3(BJ)": -8.3, "r²SCAN-D4": -35.0}, {"note": "Its own record has doubts.", "ωB97M-V": 90.7, "PW6B95-D3(BJ)": 102.6, "PBE0-D3(BJ)": 103.0, "r²SCAN-D4": 84.8}, {"note": "Its own record has doubts.", "ωB97M-V": -66.6, "PW6B95-D3(BJ)": -67.9, "PBE0-D3(BJ)": -82.9, "r²SCAN-D4": -128.2}, {"note": "Its own record has doubts.", "ωB97M-V": 30.0, "PW6B95-D3(BJ)": 32.6, "PBE0-D3(BJ)": 26.3, "r²SCAN-D4": -4.3}, {"note": "Its own record has doubts.", "ωB97M-V": -45.8, "PW6B95-D3(BJ)": -43.2, "PBE0-D3(BJ)": -56.3, "r²SCAN-D4": -92.9}, {"note": "Its own record has doubts.", "ωB97M-V": -11.2, "PW6B95-D3(BJ)": -11.7, "PBE0-D3(BJ)": -30.3, "r²SCAN-D4": -72.6}]}, {"quantity": "the enthalpy of the fastest path's highest saddle over the free reactants at 298 K, in kJ/mol", "methods_and_checks": ["Single points in def2-TZVPD in PySCF, on ωB97X-D3(BJ) structures (or in a few cases ωB97X-V's) that the learned potential OrbMol-v2 proposed, with harmonic thermal terms. Each is one reaction of free molecules in the gas, which was listed by rule, and the pair may react faster in another way. Against measurements on small molecules, ωB97M-V missed three of our five marks. Its reaction enthalpies are off by 7 kJ/mol on average (8%) in 27 cases with no transition metal, which passed, and by 20 (24%) in 14 with one, which missed. Its 16 rates of abstraction are off threefold on average, which passed. Its 12 other rates are off twentyfold, and their changes between like cases by 106%, which missed. The worst are its only two of transition metals: Ti(NMe2)4 with NH3 is ten million times too slow, for no known reason, and Fe(CO)4 with H2, which changes spin, 20,000 times too fast. Its 20 activation energies are off by 7 kJ/mol (42%), which missed. In that order CCSD(T), which lacks that Ti case, is off by 6%, 16%, elevenfold, eightfold and 21%. Four more cases have no calculated rate. Nearly all the rates are of silanes and germanes, and none is of Mo, W, Ru, Rh or Ir, nor of an exchange between centres, a silylation, an addition to an oxo or a transfer of O."], "members": [{"member": "Co(CO)2(NO) + CH3CH2I → Co(C2H5)I(CO)2(NO)", "note": "Its own record has doubts.", "ωB97M-V": 72.1, "PW6B95-D3(BJ)": 56.4, "PBE0-D3(BJ)": 55.6, "r²SCAN-D4": 29.1}, {"member": "Co(CO)2(NO) + CH3OH → CoH(CH3O)(CO)2(NO)", "note": "Its own record has doubts.", "ωB97M-V": 135.1, "PW6B95-D3(BJ)": 140.8, "PBE0-D3(BJ)": 135.7, "r²SCAN-D4": 85.9}, {"member": "Co(CO)2(NO) + CH4 → CoH(CH3)(CO)2(NO)", "note": "Its own record has doubts.", "ωB97M-V": 128.3, "PW6B95-D3(BJ)": 134.9, "PBE0-D3(BJ)": 122.7, "r²SCAN-D4": 81.3}, {"member": "Co(CO)2(NO) + H2 → CoH2(CO)2(NO)", "note": "Its own record has doubts.", "ωB97M-V": 98.6, "PW6B95-D3(BJ)": 99.8, "PBE0-D3(BJ)": 83.0, "r²SCAN-D4": 49.9}, {"member": "Co(CO)2(NO) + H2O → CoH(OH)(CO)2(NO)", "note": "Its own record has doubts.", "ωB97M-V": 141.4, "PW6B95-D3(BJ)": 147.4, "PBE0-D3(BJ)": 144.2, "r²SCAN-D4": 99.7}, {"member": "Co(CO)2(NO) + HBr → CoHBr(CO)2(NO)", "note": "Its own record has doubts.", "ωB97M-V": -8.7, "PW6B95-D3(BJ)": -9.6, "PBE0-D3(BJ)": -18.2, "r²SCAN-D4": -51.8}, {"member": "Co(CO)2(NO) + HCl → CoHCl(CO)2(NO)", "note": "Its own record has doubts.", "ωB97M-V": 20.6, "PW6B95-D3(BJ)": 22.2, "PBE0-D3(BJ)": 14.5, "r²SCAN-D4": -19.6}, {"member": "Co(CO)2(NO) + NH3 → CoH(NH2)(CO)2(NO)", "note": "Its own record has doubts.", "ωB97M-V": 140.1, "PW6B95-D3(BJ)": 145.9, "PBE0-D3(BJ)": 139.1, "r²SCAN-D4": 97.1}, {"member": "Co(CO)2(NO) + Si2H6 → Co(SiH3)2(CO)2(NO)", "note": "Its own record has doubts.", "ωB97M-V": -2.6, "PW6B95-D3(BJ)": -9.5, "PBE0-D3(BJ)": -13.2, "r²SCAN-D4": -31.8}, {"member": "Co(CO)2(NO) + SiH2Cl2 → CoH(SiHCl2)(CO)2(NO)", "note": "Its own record has doubts.", "ωB97M-V": -50.0, "PW6B95-D3(BJ)": -48.0, "PBE0-D3(BJ)": -57.3, "r²SCAN-D4": -79.6}, {"member": "Co(CO)2(NO) + SiH4 → CoH(SiH3)(CO)2(NO)", "note": "Its own record has doubts.", "ωB97M-V": 57.2, "PW6B95-D3(BJ)": 50.1, "PBE0-D3(BJ)": 33.6, "r²SCAN-D4": -1.0}], "agreement": {"margin": 4.0, "all methods": {"on_each_member's_sign": {"agree": 8, "disagree": 1, "too_close_to_tell": 2}, "on_each_pair's_order": {"agree": 52, "disagree": 0, "too_close_to_tell": 3}}, "PW6B95-D3(BJ) against ωB97M-V": {"on_each_member's_sign": {"agree": 10, "disagree": 0, "too_close_to_tell": 1}, "on_each_pair's_order": {"agree": 53, "disagree": 0, "too_close_to_tell": 2}, "mean_difference": -0.155, "mean_absolute_difference_as_percent_of_the_mean_size": 7.0, "mean_absolute_difference_in_changes_between_members_as_percent_of_their_mean_size": 9.7}, "PBE0-D3(BJ) against ωB97M-V": {"on_each_member's_sign": {"agree": 10, "disagree": 0, "too_close_to_tell": 1}, "on_each_pair's_order": {"agree": 53, "disagree": 0, "too_close_to_tell": 2}, "mean_difference": -8.4, "mean_absolute_difference_as_percent_of_the_mean_size": 11.6, "mean_absolute_difference_in_changes_between_members_as_percent_of_their_mean_size": 11.6}, "r²SCAN-D4 against ωB97M-V": {"on_each_member's_sign": {"agree": 8, "disagree": 1, "too_close_to_tell": 2}, "on_each_pair's_order": {"agree": 54, "disagree": 0, "too_close_to_tell": 1}, "mean_difference": -43.0, "mean_absolute_difference_as_percent_of_the_mean_size": 55.3, "mean_absolute_difference_in_changes_between_members_as_percent_of_their_mean_size": 11.7}}}]}